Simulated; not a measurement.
{"title": "Ordered monolayers of R–COOH (R = undecyl) on bare GaN(10-10)", "method": "Plane-wave PAW DFT in VASP 6.6.1, at 0 K with no vibrations. rev-vdW-DF2 relaxed the structures, and r²SCAN+rVV10, optB88-vdW and BEEF-vdW are single points on those. The three vdW-DFs use VASP's recommended PAW datasets at 500 eV, and r²SCAN+rVV10 harder ones at 600 eV. The single points have real-space projectors, a dipole correction and on a metal a finer mesh of k-points than the relaxations. Smearing is Gaussian, of 0.15 eV on a metal and otherwise 0.03, and energies are extrapolated to none. At each density, rigid molecules with extended chains were packed from random starts, the learned potential PET-MAD-S with D3 relaxed and varied the best of those, and DFT relaxed the lowest few. The free molecule is the lowest of up to four conformers, with its chain extended. A second search on the potential began from the lowest arrangements of the heads and their protons that it had found with ethyl tails.", "known_errors": "This kind of calculation missed our marks against measured monolayers, each of which was compared at its measured density, or else at the one with the lowest energy per molecule. For 33 layers the change of work function was off by 0.5 to 0.6 eV (69 to 87%, by the functional), mostly too negative, which is about as poor as guessing one value. Only 8 of those were measured from a clean face, and there rev-vdW-DF2 was off by 0.4 eV (56%). The tilts of 22 were off by 23° (109%), mostly too large. The thicknesses of 13 were off by 18%, and the densities of 18 by 19%, both mostly too small. The energies are unchecked. A second, harder search of 55 random layers found a packing over 0.1 eV lower for 3 of them, by up to 0.3 eV (16%). It moved their changes of work function, which depend strongly on the packing, by about 0.14 eV (12%) on average, and by up to 1.6 eV. Finer k-points moved 16 layers' energies by at most 0.02 eV (0.3% on average). The layer is a perfect crystal with at most three molecules in its cell, on a flat face. So small a cell can space the heads unevenly, which overstates a layer's crowding. A real layer has disordered chains, domains and pinholes, and may rebuild the face, as thiolates do on Cu, Ag and Au by binding adatoms. The search started from the stated form of the head, with acidic protons free to move, so another form may be lower. No barrier to forming the layer, or to its falling apart, was calculated. The energies leave out the entropy that a gas loses on binding, and any solvent, so they don't by themselves say which density forms. ", "face": {"name": "bare GaN(10-10)", "made": "The slab was cut from the bulk crystal, with 4 bilayers and a bare, relaxed back. The lowest 2 are held. It keeps the lattice constants of r²SCAN+rVV10, and was relaxed again in each layer's own cell."}, "molecule": {"formula": "C₁₂H₂₄O₂", "smiles": "OC(=O)CCCCCCCCCCC", "R": "undecyl"}, "equation": "R–COOH → RCOO* + H*", "notation": "* marks what is on the face, and a negative energy is downhill from the clean face and the gas. The H* is on one of the face's anions. A tilt is from the face's normal, and the thickness runs from the clean face's highest atom to each molecule's highest, both other than H, and is averaged over the cell's molecules. The change of work function is that of the vacuum level over the face, against that under the slab. It leaves out band bending.", "layers": [{"molecules_per_nm²": 4.06, "area_per_molecule_Å²": 24.7, "molecules_in_the_cell": 2, "k_points": "2×3", "energy_of_the_equation_per_molecule_eV": {"rev-vdW-DF2": -3.88, "r²SCAN+rVV10": -4.15, "optB88-vdW": -4.38, "BEEF-vdW": -3.58}, "energy_per_area_in_rev-vdW-DF2_eV_per_nm²": -15.8, "change_of_work_function_eV": {"rev-vdW-DF2": -0.84, "r²SCAN+rVV10": -0.79, "optB88-vdW": -0.83, "BEEF-vdW": -0.71}, "tilt_of_each_tail_degrees": [43, 41], "thickness_Å": 12.8, "gauche_bonds_within_the_cell's_tails": 0, "each_molecule's_bonds_to_the_face_Å": ["O–Ga 1.97, O–Ga 1.98", "O–Ga 1.91"], "packings_relaxed_with_the_potential": 479, "DFT's_other_packings_above_it_eV_per_molecule": [0.02, 0.15]}, {"molecules_per_nm²": 3.04, "area_per_molecule_Å²": 32.9, "molecules_in_the_cell": 1, "k_points": "3×3", "energy_of_the_equation_per_molecule_eV": {"rev-vdW-DF2": -4.2, "r²SCAN+rVV10": -4.48, "optB88-vdW": -4.68, "BEEF-vdW": -3.92}, "energy_per_area_in_rev-vdW-DF2_eV_per_nm²": -12.8, "change_of_work_function_eV": {"rev-vdW-DF2": -1.16, "r²SCAN+rVV10": -1.14, "optB88-vdW": -1.16, "BEEF-vdW": -1.07}, "tilt_of_each_tail_degrees": [55], "thickness_Å": 10.6, "gauche_bonds_within_the_cell's_tails": 0, "each_molecule's_bonds_to_the_face_Å": ["O–Ga 1.95, O–Ga 2.04"], "packings_relaxed_with_the_potential": 235, "DFT's_other_packings_above_it_eV_per_molecule": [0.0, 0.04]}, {"molecules_per_nm²": 2.43, "area_per_molecule_Å²": 41.1, "molecules_in_the_cell": 2, "k_points": "1×3", "energy_of_the_equation_per_molecule_eV": {"rev-vdW-DF2": -4.15, "r²SCAN+rVV10": -4.48, "optB88-vdW": -4.64, "BEEF-vdW": -3.79}, "energy_per_area_in_rev-vdW-DF2_eV_per_nm²": -10.1, "change_of_work_function_eV": {"rev-vdW-DF2": -1.06, "r²SCAN+rVV10": -1.04, "optB88-vdW": -1.05, "BEEF-vdW": -0.98}, "tilt_of_each_tail_degrees": [66, 67], "thickness_Å": 8.3, "gauche_bonds_within_the_cell's_tails": 0, "each_molecule's_bonds_to_the_face_Å": ["O–Ga 1.95, O–Ga 2.04", "O–Ga 1.97, O–Ga 2.00"], "packings_relaxed_with_the_potential": 477, "DFT's_other_packings_above_it_eV_per_molecule": [0.04, 0.04]}], "between_the_densities": {"molecules_per_nm²_with_the_lowest_energy_per_molecule": {"rev-vdW-DF2": 3.04, "r²SCAN+rVV10": 2.43, "optB88-vdW": 3.04, "BEEF-vdW": 3.04}, "one_density_is_within_0.05_eV_of_the_lowest_in_every_method": true, "energy_of_each_added_molecule_eV": {"from 2.43 to 3.04 per nm²": {"rev-vdW-DF2": -4.4, "r²SCAN+rVV10": -4.4, "optB88-vdW": -4.8, "BEEF-vdW": -4.4}, "from 3.04 to 4.06 per nm²": {"rev-vdW-DF2": -2.9, "r²SCAN+rVV10": -3.2, "optB88-vdW": -3.5, "BEEF-vdW": -2.6}}, "note": "An added molecule's energy is a small difference between two layers, which magnifies their errors several times."}, "structure_of_one_layer": {"molecules_per_nm²": 4.06, "cell_Å": [[8.376, 4.547, 0.0], [-2.469, 4.547, 0.0], [0.0, 0.0, 42.0]], "atoms_Å": ["Ga 4.11 2.42 1.25 held", "N 3.26 3.99 1.00 held", "Ga 4.36 5.29 1.80 held", "N 3.43 7.00 1.88 held", "Ga 5.57 3.05 3.78 held", "N 4.65 4.75 3.73 held", "Ga 5.75 6.06 4.62 held", "N 4.81 7.78 4.65 held", "Ga 4.52 8.34 6.52", "N 6.06 5.52 6.49", "Ga -1.24 2.28 7.45", "N -2.16 4.01 7.45", "Ga -2.54 4.52 9.34", "N -0.94 1.72 9.32", "Ga 0.15 3.04 10.22", "N -0.78 4.73 10.17", "Ga 6.90 3.93 1.25 held", "N 6.05 5.51 1.00 held", "Ga -1.23 2.26 1.80 held", "N -2.16 3.97 1.88 held", "Ga -0.01 0.02 3.78 held", "N -0.94 1.72 3.73 held", "Ga 0.16 3.03 4.62 held", "N -0.77 4.75 4.65 held", "Ga -1.08 5.31 6.52", "N 0.46 2.48 6.51", "Ga 1.56 3.79 7.43", "N 0.63 5.51 7.45", "Ga 0.32 6.06 9.28", "N 1.88 3.23 9.33", "Ga 3.01 4.56 10.16", "N 2.05 6.23 10.17", "Ga 1.32 0.90 1.25 held", "N 0.46 2.48 1.00 held", "Ga 1.56 3.78 1.80 held", "N 0.64 5.49 1.88 held", "Ga 2.78 1.54 3.78 held", "N 1.86 3.24 3.73 held", "Ga 2.95 4.55 4.62 held", "N 2.02 6.26 4.65 held", "Ga 1.71 6.83 6.51", "N 3.24 3.99 6.49", "Ga 4.35 5.31 7.38", "N 3.41 7.02 7.41", "Ga 3.17 7.61 9.28", "N 4.66 4.74 9.21", "Ga 5.66 6.14 10.12", "N 4.79 7.78 10.20", "O 1.33 8.55 11.88", "C 2.50 8.90 12.33", "O 3.13 9.94 11.96", "C 3.18 7.96 13.28", "C 4.09 8.62 14.31", "C 5.01 7.61 15.00", "C 5.81 8.24 16.14", "C 6.76 7.27 16.85", "C 7.50 7.92 18.02", "C 8.46 6.99 18.74", "C 9.18 7.66 19.91", "C 10.19 6.75 20.62", "C 10.90 7.43 21.79", "C 11.92 6.52 22.48", "H 3.81 7.35 12.59", "H 2.44 7.28 13.73", "H 3.48 9.15 15.06", "H 4.70 9.39 13.80", "H 4.41 6.76 15.39", "H 5.70 7.18 14.25", "H 6.39 9.09 15.75", "H 5.11 8.66 16.89", "H 7.49 6.88 16.12", "H 6.19 6.39 17.21", "H 8.06 8.80 17.65", "H 6.76 8.32 18.74", "H 7.91 6.10 19.11", "H 9.22 6.60 18.02", "H 8.43 8.01 20.65", "H 9.70 8.57 19.55", "H 10.94 6.40 19.89", "H 9.67 5.84 20.98", "H 10.15 7.77 22.53", "H 11.41 8.35 21.43", "H 12.68 6.17 21.76", "H 12.44 7.03 23.30", "H 11.43 5.63 22.90", "O -1.44 8.99 12.66", "C -1.46 7.76 12.85", "O -1.95 6.90 11.96", "C -0.89 7.07 14.06", "C -0.26 7.98 15.12", "C 0.61 7.17 16.08", "C 1.30 7.98 17.17", "C 2.31 7.15 17.96", "C 2.99 7.88 19.11", "C 4.03 7.01 19.82", "C 4.70 7.69 21.02", "C 5.71 6.78 21.72", "C 6.43 7.44 22.90", "C 7.42 6.50 23.58", "H -0.14 6.35 13.68", "H -1.69 6.45 14.50", "H -1.04 8.53 15.67", "H 0.36 8.75 14.61", "H -0.00 6.37 16.55", "H 1.38 6.63 15.50", "H 1.81 8.85 16.72", "H 0.54 8.40 17.86", "H 3.08 6.77 17.26", "H 1.80 6.25 18.36", "H 3.48 8.80 18.72", "H 2.23 8.23 19.83", "H 3.54 6.08 20.16", "H 4.80 6.69 19.10", "H 3.93 8.02 21.74", "H 5.22 8.61 20.67", "H 6.46 6.42 20.99", "H 5.18 5.87 22.08", "H 5.68 7.79 23.63", "H 6.95 8.34 22.54", "H 8.18 6.14 22.86", "H 7.95 6.99 24.41", "H 6.91 5.61 23.98", "H 1.86 6.51 11.14", "H -0.91 5.05 11.15"]}, "run_times": ["rev-vdW-DF2 relaxation of a molecule in VASP, with the learned potential PET-MAD-S choosing the steps, 2 runs (38 atoms): 547 to 549 s each on 32 vCPUs (AMD EPYC).", "single points of a molecule in VASP, in rev-vdW-DF2, optB88-vdW, BEEF-vdW (38 atoms): 533 s on 32 vCPUs (AMD EPYC).", "single points of a molecule in VASP, in r²SCAN+rVV10 (38 atoms): 637 s on 32 vCPUs (AMD EPYC).", "search over packings with the learned potential PET-MAD-S and D3, 12 runs (70 to 156 atoms): 667 to 1,726 s each on 32 vCPUs (AMD EPYC, Intel Xeon).", "rev-vdW-DF2 relaxation in VASP, with the learned potential PET-MAD-S choosing the steps, 12 runs (70 to 156 atoms): 411 to 2,845 s each on 32 vCPUs (AMD EPYC, Intel Xeon).", "rev-vdW-DF2 relaxation in VASP, with the learned potential PET-MAD-S choosing the steps, 6 runs (32 to 48 atoms): 454 to 1,228 s each on 16 vCPUs (AMD EPYC).", "single points in VASP, in rev-vdW-DF2, optB88-vdW, BEEF-vdW, 4 runs (70 to 156 atoms): 706 to 3,288 s each on 32 vCPUs (AMD EPYC, Intel Xeon).", "single points in VASP, in r²SCAN+rVV10, 6 runs (32 to 156 atoms): 964 to 7,078 s each on 32 vCPUs (AMD EPYC, Intel Xeon).", "single points in VASP, in rev-vdW-DF2, with spin, 3 runs (70 to 156 atoms): 395 to 1,055 s each on 32 vCPUs (AMD EPYC, Intel Xeon).", "single points in VASP, in rev-vdW-DF2, optB88-vdW, BEEF-vdW, 2 runs (32 to 48 atoms): 1,254 to 1,354 s each on 16 vCPUs (AMD EPYC).", "search over packings with the learned potential PET-MAD-S and D3, 6 runs (43 to 70 atoms): 148 to 447 s each on 16 vCPUs (AMD EPYC, Intel Xeon)."]}